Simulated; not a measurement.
{"film": "amorphous In–Ga oxide (In:Ga = 3:1)", "defect": "one added F", "series": "Added F atoms in amorphous In–Ga oxide (In:Ga = 3:1), from site to site", "method": "Plane-wave PAW DFT in our DFT code, at the one k-point (¼, ¼, ¼) and at the film's own fixed lattice. r²SCAN found the structures, with the middle of a smooth cutoff at 330 eV in the searches and then at 540 eV. HSE06, DD-PBE0 and HISS are single points at those structures, at 510 eV. DD-PBE0 has 1/ε∞ = 0.255 of exact exchange, by the film's calculated ε∞, and HISS is a double range-separated hybrid. An even number of electrons was relaxed without spin, and then tested for a lower magnetic state in r²SCAN, but not in the hybrids. \"HSE06, relaxed\" is no single point, but has each structure converged again in HSE06. At each charge DFT relaxed starting structures about the site. Where a first round of those gave a form of the wanted sort, with an even number of electrons, a learned potential proposed more. The lowest form of that sort was taken, which needn't be the lowest in the cell. Where hops were searched, it then settled, step by step, into any lower minimum that it reaches with its charge kept, either over less than 0.2 eV or, if that minimum is no hop away, by a way no higher than its lowest hop. The film wasn't annealed about it. Only the ion F⁻ was searched, between the film's atoms or in the place of an O that it pushes out. The first starts lay within about 3.5 Å of the chosen O, and were followed wherever they relaxed to. A hop moves the defect by over 1.5 Å, or changes which anions are bonded to each other. It keeps its charge all the way, and in r²SCAN has a barrier back of at least 0.15 eV. Ways on which the charge leaves for a band weren't aimed at, and don't count. A move of under 2.5 Å counts only if the ion both loses a metal and gains one. Changing places with an O was hardly searched. A hop may only cross the void that it's in, and leaving that can take several times as much, so the lowest doesn't show how mobile it is. A hop's barrier is r²SCAN's highest saddle over the start, with no zero-point energy or correction for images. Where it has several, those within 0.1 eV of that one were tested too, and some lower ones, as where its prefactor is large. Its rate adds the waiting time over any of them that lengthens the wait by a quarter or more in some method. An untested one may still be the slowest. A rate is along that one way, and counts no time in any minimum but the start. A hop's end may fall further. A single hop may be undone, so these aren't the activation energies of diffusion. Climbing-image nudged elastic bands (NEBs) ran towards the likeliest neighbouring minima. A saddle was sought at each hump, and any that converged was relaxed down both sides, until saddles, or NEBs with no hump, joined the two ends, or a few rounds had run. The lowest hops found are given, with each sort of end in turn. Rates are from harmonic transition-state theory with quantum modes and no thermal expansion, times Skodje and Truhlar's tunnelling factor for a parabolic barrier. A prefactor is one saddle's rate divided by exp(−barrier/kT), so it includes the zero-point energy, which the barrier leaves out. Every method's rate has r²SCAN's prefactor, in which any other mode within 15 cm⁻¹ of zero counts as 15. The modes are the whole cell's, at the lower cutoff. Structures and charges are r²SCAN's. A way that was still unjoined after a few rounds of NEBs was dropped, unless those put it under every joined hop, in which case more were run. In, Ga and Zn count as bonded to O, F or N within 2.65, 2.35 and 2.5 Å, and to Cl within 0.35 more. Two anions are bonded within 2.1 Å, or 2.3 with Cl. A metal's count of O leaves out an added O₂. Its bond to O is broken or made if it passes that length by 0.15 Å on both sides.", "film's_making": "The film is modelled by 8 cubic, periodic and stoichiometric cells of 180 atoms, with no surface and no hydrogen of their own. A learned potential cooled each from a melt, at 10 K/ps from 1,900 to 700 K, at no pressure. r²SCAN relaxed the cells to zero pressure, though a cube keeps a shear stress of about 1 GPa, and aged them: it put a vacancy (neutral, and +2) or a proton at each O, or a hydride beside each metal atom, relaxed, undid that and relaxed again, and kept any form that was over 0.04 eV lower with no O–O or metal–metal bond. A wider search can still find lower ones. A sputtered or ALD film isn't made so, and its structure may differ.", "known_errors": "At 14 sites of seven such defects in two compositions, r²SCAN's search was repeated with about twice the starts and paths. Two, of F and Cl in an O's place, found lower starts and hadn't ended. Of the others' 14 lowest barriers, eight stayed within 0.05 eV, and six fell, by 3 to 23%, so a lower hop is often missed. Converged again in cells four times as large, in r²SCAN at the lower cutoff, 13 barriers moved by 0.06 eV (root mean square; 4% of their mean), and one of them by about 20%. Another, which moves 26 atoms, didn't converge there. At the same structures, 94 r²SCAN barriers, none of them O₂'s, differed in VASP by 0.05 eV (root mean square; 4% of their mean), and the oxide ion's by 9%. Against the RPA at the same structures, 131 barriers of F, Cl, N₂ and the oxide ion differed by 8% in r²SCAN, 4% in HSE06, 5% in DD-PBE0 and 14% in HISS (root mean squares, over their mean of 1.3 eV). These defects' prefactors weren't tested, and nor was the harmonic approximation.", "lab_check": "We know of no measured barrier or rate that is surely this defect's, so these values are unchecked.", "cell": {"atoms": "In54 Ga18 O108", "side_Å": 13.25, "film's_density_g/cm³": 6.51}, "site": "cell 8, site 176, an O that was chosen at random, apart from its cell's others", "charges": [{"charge": "−1", "start": {"it_is": "a fluoride ion", "its_anions": [{"atom": "F", "its_metals_(and_how_many_O_each_has)": "Ga at 2.02 Å (4 O), In at 2.40 Å (5 O), In at 2.43 Å (5 O)", "Bader_charge_e": -0.8}]}, "search": "21 relaxations at neighbouring places, 22 NEBs and 27 saddles, some of which may be the same", "hops": [{"hop": "F moves to another place", "its_move_Å": 1.84, "its_metals": {"kept": "In", "lost": "InGa", "gained": "In"}, "saddles_on_the_way": 2, "film's_change": {"furthest_move": "F by 1.84 Å", "move_over_0.5_Å": "1 F and 1 O", "bonds_broken": "1 In–O", "bonds_made": "1 Ga–O"}, "saddle": {"its_unstable_mode_moves_most": "F", "its_anions": [{"atom": "F", "its_metals_(and_how_many_O_each_has)": "In at 2.08 Å (5 O), In at 2.62 Å (6 O)", "Bader_charge_e": -0.8}], "atoms_within_3.5_Å_of_the_moving_F_xyz": "F 0.00 0.00 0.00; In 1.67 -1.08 -0.60; O 0.19 2.41 0.22; Ga 1.72 1.57 1.13; In -0.01 1.78 -1.92; O 0.57 -2.66 0.18; O 2.57 -0.06 1.04; O 2.02 0.78 -1.75; O -1.91 0.89 -1.90; O -2.70 -0.22 0.93; O 0.91 -1.58 -2.50; In -1.74 -0.16 2.71; Ga -0.94 -3.05 -0.79; O -2.22 -2.04 -1.74", "imaginary_wavenumber_cm⁻¹": 107}, "end": {"it_is": "a fluoride ion", "its_anions": [{"atom": "F", "its_metals_(and_how_many_O_each_has)": "In at 2.09 Å (5 O), In at 2.11 Å (5 O)", "Bader_charge_e": -0.79}]}, "end_over_the_start_eV": {"r²SCAN": 0.02, "HSE06": -0.04, "DD-PBE0": -0.04, "HISS": -0.11, "HSE06, relaxed": -0.02}, "barrier_eV": {"r²SCAN": 0.31, "HSE06": 0.28, "DD-PBE0": 0.28, "HISS": 0.24, "HSE06, relaxed": 0.28}, "barrier's_range_across_methods": {"eV": 0.07, "percent_of_their_mean": 27}, "zero-point_change_eV": 0.02, "other_saddles_that_slow_it": [{"over_r²SCAN's_highest_eV": {"r²SCAN": -0.06, "HSE06": -0.06, "DD-PBE0": -0.06, "HISS": -0.08}, "imaginary_wavenumber_cm⁻¹": 96, "zero-point_change_eV": 0.03, "prefactor_THz": {"100 °C": 0.17, "250 °C": 0.19, "400 °C": 0.2}}], "rates": {"100 °C": {"prefactor_THz": 0.79, "log10_of_the_rate_per_second": {"r²SCAN": 7.5, "HSE06": 7.8, "DD-PBE0": 7.9, "HISS": 8.6, "HSE06, relaxed": 7.8}, "range_in_decades": 1.1}, "250 °C": {"prefactor_THz": 0.87, "log10_of_the_rate_per_second": {"r²SCAN": 8.6, "HSE06": 8.9, "DD-PBE0": 8.9, "HISS": 9.4, "HSE06, relaxed": 8.8}, "range_in_decades": 0.8}, "400 °C": {"prefactor_THz": 0.9, "log10_of_the_rate_per_second": {"r²SCAN": 9.2, "HSE06": 9.4, "DD-PBE0": 9.4, "HISS": 9.8, "HSE06, relaxed": 9.4}, "range_in_decades": 0.6}}, "notes": ["Its rates count the other saddle given too, while the barrier and the prefactor beside them are those of r²SCAN's highest alone. A height over it is from single points at both saddles, as the search left them, with spin tested only at a narrow gap. Relaxed HSE06 takes HSE06's."]}, {"hop": "F moves to another place", "its_move_Å": 2.58, "its_metals": {"kept": "none", "lost": "In2Ga", "gained": "In2"}, "saddles_on_the_way": 1, "film's_change": {"furthest_move": "F by 2.58 Å", "move_over_0.5_Å": "1 F and 2 O", "bonds_broken": "1 In–O", "bonds_made": "1 Ga–O"}, "saddle": {"its_unstable_mode_moves_most": "F", "its_anions": [{"atom": "F", "its_metals_(and_how_many_O_each_has)": "In at 2.19 Å (5 O)", "Bader_charge_e": -0.82}], "atoms_within_3.5_Å_of_the_moving_F_xyz": "F 0.00 0.00 0.00; In 0.41 0.98 1.92; Ga 0.62 1.99 -1.25; O 1.67 0.55 -1.77; O -1.62 -0.10 1.98; O 0.41 2.56 0.48; In 2.70 -0.44 -0.21; In -2.94 0.14 0.43; O 2.51 0.82 1.45; Ga -0.98 -1.91 2.16; O -0.71 -2.00 -2.22; O 2.00 -2.36 0.04; O 0.45 -1.02 2.96; In 0.58 -0.64 -3.10; O -1.00 -3.08 0.72; In 0.34 -3.30 -0.90", "imaginary_wavenumber_cm⁻¹": 117}, "end": {"it_is": "a fluoride ion", "its_anions": [{"atom": "F", "its_metals_(and_how_many_O_each_has)": "In at 2.19 Å (5 O), In at 2.20 Å (4 O)", "Bader_charge_e": -0.81}]}, "end_over_the_start_eV": {"r²SCAN": 0.79, "HSE06": 0.78, "DD-PBE0": 0.77, "HISS": 0.73, "HSE06, relaxed": 0.74}, "barrier_eV": {"r²SCAN": 1.01, "HSE06": 1.06, "DD-PBE0": 1.06, "HISS": 1.13, "HSE06, relaxed": 1.06}, "barrier's_range_across_methods": {"eV": 0.12, "percent_of_their_mean": 12}, "zero-point_change_eV": -0.02, "rates": {"100 °C": {"prefactor_THz": 37.0, "log10_of_the_rate_per_second": {"r²SCAN": -0.1, "HSE06": -0.7, "DD-PBE0": -0.7, "HISS": -1.7, "HSE06, relaxed": -0.8}, "range_in_decades": 1.7}, "250 °C": {"prefactor_THz": 36.0, "log10_of_the_rate_per_second": {"r²SCAN": 3.8, "HSE06": 3.4, "DD-PBE0": 3.4, "HISS": 2.6, "HSE06, relaxed": 3.3}, "range_in_decades": 1.2}, "400 °C": {"prefactor_THz": 35.0, "log10_of_the_rate_per_second": {"r²SCAN": 6.0, "HSE06": 5.6, "DD-PBE0": 5.6, "HISS": 5.1, "HSE06, relaxed": 5.6}, "range_in_decades": 0.9}}}], "barriers_of_the_other_hops_that_were_found,_in_r²SCAN_at_the_lower_cutoff_eV": [1.08, 1.16, 1.68]}], "note_on_the_runs": "A run of rough relaxations has up to four, with the time of all and the steps of the longest.", "run_times": ["rough r²SCAN relaxations of a search, in our DFT code, 6 runs (181 atoms): 96 to 838 s each on 4 vCPUs (AMD EPYC, Intel Xeon).", "rough r²SCAN bands, with their saddles and descents, in our DFT code, 22 runs (181 atoms): 339 to 5,324 s each on 4 vCPUs (AMD EPYC, AMD EPYC 9755, Intel Xeon).", "r²SCAN saddle search and single point, in our DFT code, 2 runs (181 atoms): 340 to 531 s each on 8 vCPUs (AMD EPYC 9755, Intel Xeon).", "single points in HSE06, DD-PBE0, HISS, with the search for lower states, in our DFT code, 4 runs (181 atoms): 40 to 42 s each on one H100.", "HSE06 saddle search and single point, in our DFT code, 2 runs (181 atoms): 31 to 32 s each on one H100.", "r²SCAN relaxation and single point, in our DFT code, 2 runs (181 atoms): 273 to 446 s each on 8 vCPUs (AMD EPYC, Intel Xeon).", "HSE06 relaxation and single point, in our DFT code, 2 runs (181 atoms): 27 to 33 s each on one H100.", "the whole cell's rough r²SCAN force constants, by finite differences, in our DFT code, 4 runs (181 atoms): 233 to 260 s each on one H100.", "single points in r²SCAN, HSE06, DD-PBE0, HISS, with the search for lower states, in our DFT code, 2 runs (181 atoms): 44 to 97 s each on one H100."]}